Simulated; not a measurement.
{"series": "Adsorption of compounds of Ta on hydroxylated monoclinic ZrO₂(-111), with 4.5 bridging OH per nm²", "what_changes": "the ligands", "about": "These values are gathered from the members' own records, and the series may have further members that aren't given here. A pair of members is compared in the methods that have both. The methods disagree on it if two put it in opposite orders, each by more than any stated margin, and it's otherwise too close to tell if one is within that margin. Signs are counted likewise. A percentage is null where the mean size is within the margin. Agreement between methods doesn't show that they're right.", "quantities": [{"quantity": "adsorption energy, in eV", "methods_and_checks": ["Plane-wave PAW DFT, with one adsorbate in a periodic slab's cell. A learned potential proposed the poses, r²SCAN+rVV10 relaxed the best, and the other functionals took its lowest structure, which they relaxed again on metals and left as it was elsewhere, so another form may be lower in them. Each value is for the lowest structure found in which the adsorbate stays whole, counted from the clean slab and the free adsorbate, and is negative for binding. A member that reacted in every start, or in effect in its lowest structure, is missing. Reactions weren't searched for and no barrier was calculated, so a member with no remark on a lower product may be only metastable too. Members can also differ in their cell, as each one's coverage shows, and unlike surfaces in their slab's thickness and in how fully they're ended."], "members": [{"member": "TaF5", "note": "0.8 per nm²; Ta bonded to the surface's O at 2.01 Å, hydrogen-bonded, with 1 Zr–O bond of the slab opened; counted from the monomer, though its vapour can be largely dimers; its class is unchecked against measurements", "r²SCAN+rVV10": -3.76, "rev-vdW-DF2": -3.11, "RPBE-D3": -2.59, "HSE06-D3": -3.86, "ωB97M-V": -3.85}, {"member": "TaCl5", "note": "0.8 per nm²; Ta bonded to the surface's O at 1.83 Å, hydrogen-bonded, with 1 O–H bond of the slab opened; its class is unchecked against measurements", "r²SCAN+rVV10": -2.95, "rev-vdW-DF2": -2.48, "RPBE-D3": -2.41, "HSE06-D3": -3.32, "ωB97M-V": -3.19}, {"member": "Ta(NMe2)5", "note": "0.8 per nm²; Ta bonded to the surface's O at 2.19 Å, hydrogen-bonded, with 1 Zr–O bond of the slab opened; the search also met a lower product of a reaction, at -2.00 eV in r²SCAN+rVV10; its class is unchecked against measurements", "r²SCAN+rVV10": -1.49, "rev-vdW-DF2": -1.16, "RPBE-D3": -1.34, "HSE06-D3": -1.79, "ωB97M-V": -1.56}, {"member": "Ta(NtBu)(NEt2)3", "note": "0.6 per nm²; hydrogen-bonded; its class is unchecked against measurements", "r²SCAN+rVV10": -1.51, "rev-vdW-DF2": -1.17, "RPBE-D3": -1.53, "HSE06-D3": -1.85, "ωB97M-V": -1.67}], "agreement": {"margin": 0.05, "all methods": {"on_each_member's_sign": {"agree": 4, "disagree": 0}, "on_each_pair's_order": {"agree": 5, "disagree": 0, "too_close_to_tell": 1}}, "rev-vdW-DF2 against r²SCAN+rVV10": {"on_each_member's_sign": {"agree": 4, "disagree": 0}, "on_each_pair's_order": {"agree": 5, "disagree": 0, "too_close_to_tell": 1}, "mean_difference": 0.448, "mean_absolute_difference_as_percent_of_the_mean_size": 18.4, "mean_absolute_difference_in_changes_between_members_as_percent_of_their_mean_size": 13.2}, "RPBE-D3 against r²SCAN+rVV10": {"on_each_member's_sign": {"agree": 4, "disagree": 0}, "on_each_pair's_order": {"agree": 5, "disagree": 0, "too_close_to_tell": 1}, "mean_difference": 0.46, "mean_absolute_difference_as_percent_of_the_mean_size": 19.4, "mean_absolute_difference_in_changes_between_members_as_percent_of_their_mean_size": 48.0}, "HSE06-D3 against r²SCAN+rVV10": {"on_each_member's_sign": {"agree": 4, "disagree": 0}, "on_each_pair's_order": {"agree": 5, "disagree": 0, "too_close_to_tell": 1}, "mean_difference": -0.277, "mean_absolute_difference_as_percent_of_the_mean_size": 11.4, "mean_absolute_difference_in_changes_between_members_as_percent_of_their_mean_size": 10.3}, "ωB97M-V against r²SCAN+rVV10": {"on_each_member's_sign": {"agree": 4, "disagree": 0}, "on_each_pair's_order": {"agree": 5, "disagree": 0, "too_close_to_tell": 1}, "mean_difference": -0.14, "mean_absolute_difference_as_percent_of_the_mean_size": 5.8, "mean_absolute_difference_in_changes_between_members_as_percent_of_their_mean_size": 7.0}}}]}